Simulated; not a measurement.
{"material": "I-42d CuGaSe₂(101) on F-43m InAs(110)", "family": "junctions of semiconductors and insulators", "design": {"substrate": "InAs", "film": "CuGaSe2", "fit": 1}, "method": "One abrupt interface between two stoichiometric slabs in vacuum, at 0 K, with the film strained to the substrate. Indices are on the axes of each space group's standard setting. Each crystal was relaxed beforehand in r²SCAN+rVV10 in VASP. The learned potential PET-MAD ranked its faces and endings, and with D3 chose the arrangement, and but for magnetic metals and some other magnets set the film's thinning and inner displacements and each slab's far face, which DFT holds as they are. r²SCAN+rVV10 in our DFT code (PAW, 480 eV, dipole correction) relaxed up to 6 Å on each side of the interface, and the same atoms of each slab alone, for up to three pairs of endings. The values are those of the pair with the highest work of separation less the cost of its two cuts, which is the potential's less what the bare slabs gain in DFT. Band edges are those of the unstrained bulk crystals in HSE06, plus any spin–orbit shift from r²SCAN in VASP, lined up by the atoms' potentials in each slab's middle, and followed to the interface along any field there.", "check_against_measurements": {"summary": "The valence offsets were compared with published measurements on 103 pairs, whatever face was measured, and the conduction offsets on 40, many of them derived from measured gaps. They were 0.91 and 0.93 eV off (root mean square). Half of the valence offsets were within 0.38 eV, but 19 missed by over 1 eV, and the worst by 3.9 eV. Sorted afterwards, those with a face that is said to be made neutral by a partly filled plane, or with a warning of a field, did no better than predicting no change, and those with a gap of over 6 eV were about 1.2 eV off. The work and the dipole are unchecked. About a fifth of the library was added after this comparison: most of its magnets, ordered alloys and semimetals, every crystal of over 24 atoms, and those with Pr, Nd or a noble gas.", "properties": {"valence offset": {"bar": "missed, with a mean error in a change of 0.92 eV, against a bar of 0.35 and 1.76 for predicting no change", "least_change_taken_as_resolved": "0.95 eV"}, "conduction offset": {"bar": "missed, with a mean error in a change of 0.70 eV, against a bar of 0.35 and 1.42 for predicting no change", "least_change_taken_as_resolved": "0.95 eV"}}}, "known_limit": "Our DFT code often warns that a k-mesh, which is shifted off Γ, lacks the crystal's symmetry. For 107 bulk crystals with that warning, the HSE06 gaps were within 0.1 eV of VASP's. Its effect on the slabs is untested.", "warnings": ["Nothing tests how far the two crystals would react in time, or whether this interface could be grown. Other faces, endings or oxygen contents can give very different values."], "caution": "Some of these results are doubtful; see the notes after them.", "substrate": {"formula": "InAs", "space_group": "F-43m", "lattice_lengths_A": [6.088, 6.088, 6.088], "face": "(110)", "cells_in_the_ending": 1, "outer_planes_before_relaxing": "InAs, InAs at 2.2 Å", "on_the_relaxed_bare_face": "each element's outermost atom lies at a depth of 0.0 Å for As and 0.7 Å for In", "hse06_gap_eV": 0.29, "r2scan_rvv10_gap_without_spin_orbit_coupling_eV": 0.12, "spin_orbit_coupling_included": true, "bare_ionisation_energy_eV": 5.13, "bare_electron_affinity_eV": 4.84}, "film": {"formula": "CuGaSe2", "space_group": "I-42d", "lattice_lengths_A": [5.594, 5.594, 11.04], "face": "(101)", "cells_in_the_ending": 1, "outer_planes_before_relaxing": "Cu, Se at 0.6 Å, Cu at 1.2 Å, Se at 1.9 Å", "on_the_relaxed_bare_face": "each element's outermost atom lies at a depth of 0.0 Å for Se, 0.6 Å for Cu and 2.1 Å for Ga", "note": "The lattice lengths are the unstrained crystal's, and the bare levels the strained film's.", "hse06_gap_eV": 1.36, "r2scan_rvv10_gap_without_spin_orbit_coupling_eV": 0.59, "spin_orbit_coupling_included": true, "bare_ionisation_energy_eV": 5.54, "bare_electron_affinity_eV": 4.18}, "fit": "3 cells of CuGaSe₂(101) on 4 of InAs(110), with [1-3-1] along [1-1-1], in 104.8 Å² and 208 atoms; the film is strained by +2.6% and −1.6% in the plane and −0.6% along its normal", "values": {"valence_offset_eV": -0.21, "conduction_offset_eV": 0.87, "work_of_separation_J_per_m2": 0.68, "shortest_distance_across_A": 2.29, "interface_dipole_eV": 0.21, "alignment": "straddling (type I), with the lower conduction edge in InAs and the higher valence edge in InAs"}, "standard_errors": {"valence_offset_eV": 0.21, "conduction_offset_eV": 0.21, "interface_dipole_eV": 0.23, "shortest_distance_across_A": 0.07}, "definitions": {"valence_offset_eV": "The film's valence edge less the substrate's.", "conduction_offset_eV": "The film's conduction edge less the substrate's.", "work_of_separation_J_per_m2": "The energy to part the interface into two relaxed slabs, with the film still strained.", "shortest_distance_across_A": "The shortest distance between an atom of the substrate and one of the film.", "interface_dipole_eV": "How far joining raises the film's levels against the substrate's, from where a common vacuum level puts them.", "standard_errors": "Rough allowances for tied endings, a field in a slab, charge in r²SCAN's bands or a semimetal's gap on the k-mesh. They aren't statistical, and leave out the method's own error."}, "search": ["the learned potential PET-MAD, with D3's dispersion, relaxed 32 placings of 2 pairs of endings, and has a work of separation of 0.69 J/m² for this one", "InAs ends, before relaxing and in one cell of its face, in InAs, InAs at 2.2 Å", "CuGaSe₂ ends, before relaxing and in one cell of its face, in Cu, Se at 0.6 Å, Cu at 1.2 Å, Se at 1.9 Å"], "other_endings": ["in the same DFT with CuGaSe₂ ending in Se, Ga at 0.6 Å, Se at 1.3 Å, Ga at 1.9 Å, which ranks 0.00 J/m² behind: valence offset −0.06 eV, conduction offset +1.02 eV, dipole +0.45 eV and work of separation 0.69 J/m², with a bare ionisation energy of 5.63 eV for CuGaSe₂ and Ga–As nearest across (its joined cell's furthest atom, of In, moved 0.54 Å; less sure, for charge in r²SCAN's own bands)", "another pair of endings ties with the first, in this ranking or in the potential's alone, so its values could have come first"], "bonding": "shortest distance across 2.29 Å (Cu–As, the film's atom first); contacts within 1.17 times their covalent radii and 0.7 Å of both atoms' shortest: Cu–As 4.8 per nm² at 2.29–2.51 Å, Se–In 1.9 per nm² at 2.66–2.71 Å, Cu–In 1.0 per nm² at 3.16 Å", "structure": {"cell_A": [[8.609, 6.088, 0.0], [-8.609, 6.088, 0.0], [0.0, 0.0, 60.48]], "symbols": "In As In As In As In As In As In As In As In As In As In As In As In As In As In As In As In As In As In As In As In As In As In As In As In As In As In As In As In As In As In As In As In As In As In As In As In As In As In As In As In As In As In As In As In As Se Ga Se Ga Se Cu Se Cu Se Ga Se Ga Se Cu Se Cu Se Ga Se Ga Se Cu Se Cu Se Ga Se Ga Se Cu Se Cu Se Ga Se Ga Se Cu Se Cu Se Ga Se Ga Se Cu Se Cu Se Ga Se Ga Se Cu Se Cu Se Ga Se Ga Se Cu Se Cu Se Ga Se Ga Se Cu Se Cu Se Ga Se Ga Se Cu Se Cu Se Ga Se Ga Se Cu Se Cu Se Ga Se Ga Se Cu Se Cu Se Ga Se Ga Se Cu Se Cu Se Ga Se Ga Se Cu Se Cu Se Ga Se Ga Se Cu Se Cu", "substrate_atoms": 88, "positions_from_the_learned_potential_A": [[-4.3, 6.52, 7.32], [-2.15, 7.81, 6.59], [-2.14, 9.12, 8.9], [4.31, 4.55, 9.03], [-4.3, 6.11, 11.18], [-2.15, 7.64, 11.12], [-2.15, 9.13, 13.3], [4.3, 4.57, 13.3], [8.61, 6.09, 15.45], [-2.15, 7.61, 15.45], [-2.15, 9.13, 17.6], [-0.0, 10.65, 17.6], [-4.3, 6.09, 19.75], [-2.15, 7.61, 19.75], [-2.15, 9.13, 21.9], [4.3, 4.57, 21.9], [-4.33, 6.15, 23.99], [-2.17, 7.65, 24.11], [-2.2, 9.05, 26.38], [4.31, 4.56, 26.34], [-4.44, 6.16, 28.14], [-2.21, 7.46, 28.56], [0.0, 0.43, 7.32], [2.16, 1.72, 6.59], [2.16, 3.03, 8.9], [0.01, 4.55, 9.03], [0.0, 0.02, 11.18], [2.16, 1.55, 11.12], [2.15, 3.04, 13.3], [0.0, 4.57, 13.3], [4.3, 6.09, 15.45], [-6.46, 7.61, 15.45], [2.15, 3.04, 17.6], [4.3, 4.57, 17.6], [0.0, 0.0, 19.75], [2.15, 1.52, 19.75], [2.15, 3.04, 21.9], [0.0, 4.57, 21.9], [0.01, 12.15, 24.05], [2.13, 1.57, 24.11], [2.11, 3.06, 26.32], [0.02, 4.61, 26.09], [-0.04, 0.27, 27.9], [2.06, 1.61, 28.55], [0.0, 6.52, 7.32], [2.16, 7.81, 6.59], [2.16, 9.12, 8.9], [0.01, 10.64, 9.03], [0.0, 6.11, 11.18], [2.16, 7.64, 11.12], [2.15, 9.13, 13.3], [0.0, 10.65, 13.3], [-4.3, 6.09, 15.45], [2.15, 7.61, 15.45], [2.15, 9.13, 17.6], [-4.3, 4.57, 17.6], [0.0, 6.09, 19.75], [2.15, 7.61, 19.75], [2.15, 9.13, 21.9], [0.0, 10.65, 21.9], [-0.0, 6.16, 23.98], [2.18, 7.59, 24.03], [2.19, 9.09, 26.18], [-0.03, 10.52, 26.18], [0.14, 6.2, 28.13], [2.2, 7.73, 28.43], [4.31, 6.52, 7.32], [-2.15, 1.72, 6.59], [-2.14, 3.03, 8.9], [-4.3, 4.55, 9.03], [4.31, 6.11, 11.18], [-2.15, 1.55, 11.12], [-2.15, 3.04, 13.3], [-4.3, 4.57, 13.3], [-0.0, 6.09, 15.45], [6.46, 7.61, 15.45], [-2.15, 3.04, 17.6], [-0.0, 4.57, 17.6], [4.3, 6.09, 19.75], [-2.15, 1.52, 19.75], [-2.15, 3.04, 21.9], [-4.3, 4.57, 21.9], [4.31, 6.03, 24.09], [6.45, 7.56, 24.0], [-2.15, 3.16, 25.99], [-4.34, 4.58, 26.08], [4.45, 6.46, 28.15], [-2.04, 1.87, 28.22], [0.31, 1.78, 53.89], [2.17, 6.16, 52.7], [3.28, 4.1, 52.86], [1.78, 2.37, 52.12], [0.25, 6.52, 51.36], [-1.2, 4.63, 50.89], [0.35, 2.89, 50.2], [-1.09, 1.04, 49.61], [3.21, 5.29, 48.99], [1.78, 3.45, 48.35], [6.09, 7.7, 47.73], [-1.09, 5.86, 47.11], [0.35, 4.03, 46.47], [-1.09, 2.2, 45.88], [3.21, 6.46, 45.25], [1.77, 4.63, 44.62], [-2.52, 2.8, 44.03], [-6.83, 7.05, 43.39], [0.35, 5.22, 42.77], [-1.09, 3.37, 42.15], [0.35, 1.54, 41.51], [1.78, 5.8, 40.92], [3.21, 3.97, 40.29], [1.77, 2.14, 39.66], [0.35, 6.4, 39.08], [-1.09, 4.57, 38.43], [0.35, 2.73, 37.81], [-1.09, 0.89, 37.19], [3.22, 5.14, 36.55], [1.78, 3.31, 35.96], [6.08, 7.57, 35.33], [-1.08, 5.73, 34.7], [0.4, 3.91, 34.1], [-1.05, 2.08, 33.52], [3.14, 6.31, 32.79], [1.76, 4.43, 32.13], [-2.66, 2.54, 31.8], [4.96, 6.51, 31.34], [0.08, 4.94, 30.47], [-1.31, 3.16, 29.98], [-2.56, 7.87, 53.89], [7.9, 6.16, 52.7], [0.41, 10.18, 52.86], [-1.09, 8.46, 52.12], [5.99, 6.52, 51.36], [4.54, 4.63, 50.89], [-2.52, 8.98, 50.2], [-3.96, 7.13, 49.61], [0.34, 11.38, 48.99], [-1.09, 9.54, 48.35], [-5.39, 7.7, 47.73], [4.65, 5.86, 47.11], [-2.52, 10.11, 46.47], [-3.96, 8.28, 45.88], [0.34, 0.37, 45.25], [-1.1, 10.72, 44.62], [3.22, 2.8, 44.03], [-1.09, 7.05, 43.39], [6.09, 5.22, 42.77], [4.65, 3.37, 42.15], [-2.52, 7.63, 41.51], [7.52, 5.8, 40.92], [0.34, 10.06, 40.29], [-1.1, 8.23, 39.66], [6.09, 6.4, 39.08], [4.65, 4.57, 38.43], [-2.52, 8.82, 37.81], [-3.96, 6.97, 37.19], [0.35, 11.23, 36.55], [-1.09, 9.4, 35.96], [-5.4, 7.57, 35.33], [4.59, 5.78, 34.65], [-2.5, 10.06, 34.15], [-3.93, 8.21, 33.52], [0.39, 0.31, 32.72], [-1.12, 10.63, 32.23], [3.4, 2.69, 31.56], [-6.68, 6.97, 30.93], [6.31, 5.0, 30.18], [-3.12, 8.85, 30.23], [3.18, 7.87, 53.89], [-3.57, 6.16, 52.7], [-2.46, 4.1, 52.86], [4.65, 8.46, 52.12], [-5.49, 6.52, 51.36], [1.67, 10.71, 50.89], [3.22, 8.98, 50.2], [1.78, 7.13, 49.61], [-2.53, 5.29, 48.99], [-3.96, 3.45, 48.35], [0.35, 7.7, 47.73], [-6.83, 5.86, 47.11], [-5.39, 4.03, 46.47], [1.78, 8.28, 45.88], [-2.53, 6.46, 45.25], [-3.97, 4.63, 44.62], [0.35, 8.89, 44.03], [4.65, 7.05, 43.39], [-5.39, 5.22, 42.77], [1.78, 9.46, 42.15], [3.22, 7.63, 41.51], [-3.96, 5.8, 40.92], [-2.53, 3.97, 40.29], [4.64, 8.23, 39.66], [-5.39, 6.4, 39.08], [1.78, 10.66, 38.43], [3.22, 8.82, 37.81], [1.78, 6.97, 37.19], [-2.52, 5.14, 36.55], [-3.96, 3.31, 35.96], [0.34, 7.57, 35.33], [-6.91, 5.8, 34.65], [-5.46, 3.93, 34.18], [1.74, 8.19, 33.46], [-2.52, 6.34, 32.87], [-4.0, 4.49, 32.35], [0.23, 8.7, 31.64], [-1.37, 6.99, 30.85], [-5.32, 5.01, 30.44], [1.97, 9.22, 30.16]], "relaxed_positions_A": [[-4.3, 6.52, 7.32], [-2.15, 7.81, 6.59], [-2.14, 9.12, 8.9], [4.31, 4.55, 9.03], [-4.3, 6.11, 11.18], [-2.15, 7.64, 11.12], [-2.15, 9.13, 13.3], [4.3, 4.57, 13.3], [8.61, 6.09, 15.45], [-2.15, 7.61, 15.45], [-2.15, 9.13, 17.6], [0.0, 10.65, 17.6], [-4.3, 6.09, 19.75], [-2.15, 7.61, 19.75], [-2.15, 9.13, 21.9], [4.3, 4.57, 21.9], [-4.33, 6.15, 24.0], [-2.17, 7.66, 24.11], [-2.19, 9.04, 26.41], [4.31, 4.56, 26.34], [-4.44, 6.14, 28.16], [-2.21, 7.45, 28.58], [0.0, 0.43, 7.32], [2.16, 1.72, 6.59], [2.16, 3.03, 8.9], [0.01, 4.55, 9.03], [0.0, 0.02, 11.18], [2.16, 1.55, 11.12], [2.15, 3.04, 13.3], [0.0, 4.57, 13.3], [4.3, 6.09, 15.45], [-6.46, 7.61, 15.45], [2.15, 3.04, 17.6], [4.3, 4.57, 17.6], [0.0, 0.0, 19.75], [2.15, 1.52, 19.75], [2.15, 3.04, 21.9], [0.0, 4.57, 21.9], [0.01, 12.15, 24.07], [2.13, 1.57, 24.1], [2.11, 3.04, 26.33], [0.02, 4.61, 26.08], [-0.05, 0.27, 27.95], [2.07, 1.62, 28.56], [0.0, 6.52, 7.32], [2.16, 7.81, 6.59], [2.16, 9.12, 8.9], [0.01, 10.64, 9.03], [0.0, 6.11, 11.18], [2.16, 7.64, 11.12], [2.15, 9.13, 13.3], [0.0, 10.65, 13.3], [-4.3, 6.09, 15.45], [2.15, 7.61, 15.45], [2.15, 9.13, 17.6], [-4.3, 4.57, 17.6], [0.0, 6.09, 19.75], [2.15, 7.61, 19.75], [2.15, 9.13, 21.9], [0.0, 10.65, 21.9], [-0.01, 6.16, 23.98], [2.18, 7.6, 24.03], [2.19, 9.09, 26.19], [-0.02, 10.53, 26.2], [0.13, 6.19, 28.14], [2.21, 7.72, 28.43], [4.31, 6.52, 7.32], [-2.15, 1.72, 6.59], [-2.14, 3.03, 8.9], [-4.3, 4.55, 9.03], [4.31, 6.11, 11.18], [-2.15, 1.55, 11.12], [-2.15, 3.04, 13.3], [-4.3, 4.57, 13.3], [0.0, 6.09, 15.45], [6.46, 7.61, 15.45], [-2.15, 3.04, 17.6], [0.0, 4.57, 17.6], [4.3, 6.09, 19.75], [-2.15, 1.52, 19.75], [-2.15, 3.04, 21.9], [-4.3, 4.57, 21.9], [4.31, 6.02, 24.1], [6.45, 7.56, 24.0], [-2.15, 3.16, 25.99], [-4.34, 4.58, 26.08], [4.46, 6.45, 28.19], [-2.04, 1.89, 28.22], [0.31, 1.78, 53.9], [2.17, 6.16, 52.71], [3.28, 4.1, 52.88], [1.78, 2.38, 52.13], [0.25, 6.52, 51.37], [-1.2, 4.63, 50.9], [0.35, 2.89, 50.21], [-1.09, 1.05, 49.62], [3.22, 5.29, 49.0], [1.78, 3.46, 48.36], [6.09, 7.71, 47.74], [-1.09, 5.86, 47.12], [0.35, 4.03, 46.48], [-1.09, 2.2, 45.89], [3.21, 6.46, 45.26], [1.77, 4.63, 44.63], [-2.52, 2.81, 44.05], [-6.83, 7.06, 43.4], [0.35, 5.22, 42.78], [-1.09, 3.38, 42.16], [0.35, 1.54, 41.52], [1.78, 5.8, 40.93], [3.21, 3.97, 40.3], [1.77, 2.15, 39.67], [0.35, 6.41, 39.09], [-1.09, 4.57, 38.44], [0.35, 2.73, 37.82], [-1.09, 0.89, 37.21], [3.22, 5.14, 36.56], [1.78, 3.31, 35.97], [6.08, 7.57, 35.34], [-1.08, 5.74, 34.71], [0.39, 3.92, 34.12], [-1.05, 2.09, 33.53], [3.14, 6.31, 32.79], [1.75, 4.43, 32.14], [-2.66, 2.56, 31.81], [4.95, 6.53, 31.31], [0.07, 4.96, 30.49], [-1.31, 3.17, 29.98], [-2.56, 7.87, 53.9], [7.91, 6.16, 52.71], [0.41, 10.19, 52.88], [-1.09, 8.46, 52.13], [5.99, 6.52, 51.37], [4.54, 4.63, 50.9], [-2.52, 8.98, 50.21], [-3.96, 7.13, 49.62], [0.35, 11.38, 49.0], [-1.09, 9.54, 48.36], [-5.38, 7.71, 47.74], [4.65, 5.86, 47.12], [-2.52, 10.12, 46.48], [-3.96, 8.29, 45.89], [0.34, 0.37, 45.26], [-1.1, 10.72, 44.63], [3.22, 2.81, 44.05], [-1.09, 7.06, 43.4], [6.09, 5.22, 42.78], [4.65, 3.38, 42.16], [-2.52, 7.63, 41.52], [7.52, 5.8, 40.93], [0.34, 10.06, 40.3], [-1.1, 8.23, 39.67], [6.09, 6.41, 39.09], [4.65, 4.57, 38.44], [-2.52, 8.82, 37.82], [-3.96, 6.98, 37.21], [0.35, 11.23, 36.56], [-1.09, 9.4, 35.97], [-5.4, 7.57, 35.34], [4.58, 5.78, 34.66], [-2.5, 10.07, 34.17], [-3.93, 8.22, 33.53], [0.4, 0.31, 32.74], [-1.12, 10.63, 32.25], [3.4, 2.69, 31.56], [-6.69, 6.97, 30.96], [6.33, 5.02, 30.19], [-3.1, 8.88, 30.23], [3.18, 7.87, 53.9], [-3.57, 6.16, 52.71], [-2.46, 4.1, 52.88], [4.65, 8.46, 52.13], [-5.49, 6.52, 51.37], [1.67, 10.72, 50.9], [3.22, 8.98, 50.21], [1.78, 7.13, 49.62], [-2.52, 5.29, 49.0], [-3.96, 3.46, 48.36], [0.35, 7.71, 47.74], [-6.83, 5.86, 47.12], [-5.39, 4.03, 46.48], [1.78, 8.29, 45.89], [-2.53, 6.46, 45.26], [-3.97, 4.63, 44.63], [0.35, 8.9, 44.05], [4.65, 7.06, 43.4], [-5.38, 5.22, 42.78], [1.78, 9.46, 42.16], [3.22, 7.63, 41.52], [-3.96, 5.8, 40.93], [-2.53, 3.97, 40.3], [4.64, 8.23, 39.67], [-5.39, 6.41, 39.09], [1.78, 10.66, 38.44], [3.22, 8.82, 37.82], [1.78, 6.98, 37.21], [-2.52, 5.14, 36.56], [-3.96, 3.31, 35.97], [0.34, 7.57, 35.34], [-6.9, 5.8, 34.67], [-5.45, 3.93, 34.2], [1.75, 8.19, 33.48], [-2.53, 6.35, 32.88], [-4.0, 4.5, 32.36], [0.24, 8.7, 31.65], [-1.37, 7.02, 30.88], [-5.34, 5.01, 30.45], [1.98, 9.21, 30.16]], "largest_force_eV_per_A": 0.022}, "notes_on_the_results": {"warnings": ["r²SCAN all but closes InAs's gap, so its edges are less sure.", "In r²SCAN's narrower gaps the two crystals' bands overlap, so charge that passes between them may make the offsets too small."]}, "run_times": ["structure search with the learned potential PET-MAD and D3 (208 atoms): 334 s on 16 vCPUs (Intel Xeon).", "r²SCAN+rVV10 potentials and edges of a bulk crystal in our DFT code, 2 runs (2 to 8 atoms): 4 to 7 s each on 16 vCPUs (AMD EPYC).", "HSE06 band edges of a bulk crystal in our DFT code, 2 runs (2 to 8 atoms): 6 to 14 s each on 16 vCPUs (AMD EPYC).", "r²SCAN+rVV10 relaxation of a slab in our DFT code, 5 runs (88 to 208 atoms): 84 to 872 s each on 16 vCPUs (AMD EPYC, Intel Xeon).", "r²SCAN+rVV10 single point of a slab in our DFT code, 5 runs (88 to 208 atoms): 35 to 319 s each on 16 vCPUs (AMD EPYC, Intel Xeon)."]}